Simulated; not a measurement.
{"material": "P6₃/mmc AuSn(10-11) on Fm-3m SrSe(100)", "family": "metals on semiconductors and insulators", "design": {"substrate": "SrSe", "film": "AuSn", "fit": 1}, "method": "One abrupt interface between two stoichiometric slabs in vacuum, at 0 K, with the film strained to the substrate. Indices are on the axes of each space group's standard setting. Each crystal was relaxed beforehand in r²SCAN+rVV10 in VASP. The learned potential PET-MAD ranked its faces and endings, and with D3 chose the arrangement, and but for magnetic metals and some other magnets set the film's thinning and inner displacements and each slab's far face, which DFT holds as they are. r²SCAN+rVV10 in our DFT code (PAW, 480 eV, dipole correction) relaxed up to 6 Å on each side of the interface, and the same atoms of each slab alone, for up to three pairs of endings. The values are those of the pair with the highest work of separation less the cost of its two cuts, which is the potential's less what the bare slabs gain in DFT. Band edges are those of the unstrained bulk crystals in HSE06, plus any spin–orbit shift from r²SCAN in VASP, lined up by the atoms' potentials in each slab's middle, and followed to the interface along any field there.", "check_against_measurements": {"summary": "The barriers were compared with published measurements on 249 pairs, whatever face was measured and with a pair's two barriers related by its measured gap, and were 0.45 eV off for electrons and 0.53 for holes (root mean square), with the largest misses on wide gaps. Their differences between two substrates under one metal beat predicting none, though for electrons only narrowly without the gaps of over 5 eV, but those between two metals on one substrate didn't: they were 0.44 eV off against 0.38, though 70% of those measured at 0.2 eV or more had the right sign. The works were compared with those of 62 pairs, mostly from liquid drops on ceramics or glass and then raised by 28% (the median by which the solid metals' calculated surface energies exceed their liquids' measured surface tensions), and were 0.76 J/m² too high on average, most of all on nitrides, SiC and diamond, and their differences were worse than predicting none (1.04 against 0.54 J/m²). The dipole is unchecked. Where two metals' barriers were calculated to differ by 0.65 eV or more, the measured difference was typically a third of that, so a ranking of metals is the calculation's, and may not hold in real contacts. The 25 electron barriers that were calculated at 0.6 eV or less, with 1.5 eV or more for holes, were 0.5 eV too low on average. About a fifth of the library was added after this comparison: most of its magnets, ordered alloys and semimetals, every crystal of over 24 atoms, and those with Pr, Nd or a noble gas. Eleven electron barriers with those metals, seven of them Cr's, were then 0.77 eV off, or 0.43 without Cr on BN, which was 2.2 eV too low. Three more were stopped unfinished.", "properties": {"electron barrier": {"bar": "missed, with an error in a change of substrate of 0.63 eV, against a bar of 0.40 and 1.31 for predicting no change", "least_change_taken_as_resolved": "0.65 eV"}, "hole barrier": {"bar": "missed, with an error in a change of substrate of 0.80 eV, against a bar of 0.40 and 1.71 for predicting no change", "least_change_taken_as_resolved": "0.8 eV"}}, "failed": {"a barrier's change between two metals on one substrate": "an error of 0.44 eV, against a bar of 0.40 and 0.38 for predicting no change", "work of separation": "an error in a change of 1.04 J/m², against a bar of 0.45 and 0.54 for predicting no change"}}, "known_limit": "Against measurements of liquid metals on crystals with a gap, this method's works of separation did worse than predicting no change. They are those of ideal, clean faces, and can be many times the measured ones, above all on diamond, SiC and nitrides. Our DFT code often warns that a k-mesh, which is shifted off Γ, lacks the crystal's symmetry. For 107 bulk crystals with that warning, the HSE06 gaps were within 0.1 eV of VASP's. Its effect on the slabs is untested.", "warnings": ["Nothing tests how far the two crystals would react in time, or whether this interface could be grown. Other faces, endings or oxygen contents can give very different values."], "substrate": {"formula": "SrSe", "space_group": "Fm-3m", "lattice_lengths_A": [6.251, 6.251, 6.251], "face": "(100)", "cells_in_the_ending": 1, "outer_planes_before_relaxing": "SrSe, SrSe at 3.1 Å", "on_the_relaxed_bare_face": "each element's outermost atom lies at a depth of 0.0 Å for Se and 0.1 Å for Sr", "hse06_gap_eV": 2.94, "r2scan_rvv10_gap_without_spin_orbit_coupling_eV": 2.6, "spin_orbit_coupling_included": true, "bare_ionisation_energy_eV": 4.92, "bare_electron_affinity_eV": 1.98}, "film": {"formula": "AuSn", "space_group": "P6_3/mmc", "lattice_lengths_A": [4.334, 4.334, 5.586], "face": "(10-11)", "cells_in_the_ending": 1, "outer_planes_before_relaxing": "Au, AuSn at 1.4 Å, Sn at 1.8 Å", "on_the_relaxed_bare_face": "each element's outermost atom lies at a depth of 0.0 Å for Au and 0.8 Å for Sn", "note": "The lattice lengths are the unstrained crystal's, and the bare levels the strained film's.", "bare_work_function_eV": 4.64}, "fit": "2 cells of AuSn(10-11) on 3 of SrSe(100), with [1-210] along [011], in 58.6 Å² and 68 atoms; the film is strained by +2.0% and −1.5% in the plane and −0.1% along its normal", "values": {"electron_barrier_eV": 1.37, "hole_barrier_eV": 1.57, "work_of_separation_J_per_m2": 0.73, "shortest_distance_across_A": 2.7, "interface_dipole_eV": 1.29}, "standard_errors": {}, "definitions": {"electron_barrier_eV": "The substrate's conduction edge less the Fermi level.", "hole_barrier_eV": "The Fermi level less the substrate's valence edge.", "work_of_separation_J_per_m2": "The energy to part the interface into two relaxed slabs, with the film still strained.", "shortest_distance_across_A": "The shortest distance between an atom of the substrate and one of the film.", "interface_dipole_eV": "How far joining raises the film's levels against the substrate's, from where a common vacuum level puts them."}, "search": ["the learned potential PET-MAD, with D3's dispersion, relaxed 32 placings of 2 pairs of endings, and has a work of separation of 0.75 J/m² for this one", "SrSe ends, before relaxing and in one cell of its face, in SrSe, SrSe at 3.1 Å", "AuSn ends, before relaxing and in one cell of its face, in Au, AuSn at 1.4 Å, Sn at 1.8 Å"], "other_endings": ["in the same DFT with AuSn ending in AuSn, Sn at 0.5 Å, Au at 1.8 Å, which ranks 0.15 J/m² behind: electron barrier 1.06 eV, hole barrier 1.88 eV, dipole +1.35 eV and work of separation 0.58 J/m², with a bare work function of 4.39 eV for AuSn and Sn–Se nearest across (its joined cell's furthest atom, of Sn, moved 0.59 Å)"], "bonding": "shortest distance across 2.70 Å (Au–Se, the film's atom first); contacts within 1.17 times their covalent radii and 0.7 Å of both atoms' shortest: Au–Se 3.4 per nm² at 2.70–2.72 Å, Au–Sr 5.1 per nm² at 3.14–3.73 Å, Sn–Sr 1.7 per nm² at 3.61 Å", "structure": {"cell_A": [[4.42, 0.0, 0.0], [0.0, 13.261, 0.0], [0.0, 0.0, 43.2]], "symbols": "Sr Se Sr Se Sr Se Sr Se Sr Se Sr Se Sr Se Sr Se Sr Se Sr Se Sr Se Sr Se Sr Se Sr Se Sr Se Sr Se Sr Se Sr Se Sn Au Sn Au Sn Au Sn Au Sn Au Sn Au Sn Au Sn Au Sn Au Sn Au Sn Au Sn Au Sn Au Sn Au Sn Au Sn Au", "substrate_atoms": 36, "positions_from_the_learned_potential_A": [[2.21, 2.21, 7.3], [0.0, 0.0, 7.21], [0.0, 0.0, 10.33], [2.21, 2.21, 10.36], [2.21, 2.21, 13.47], [0.0, 0.0, 13.47], [0.0, 0.0, 16.6], [2.21, 2.21, 16.6], [2.22, 2.2, 19.74], [0.0, 0.0, 19.7], [0.03, 13.15, 22.83], [2.24, 2.15, 22.85], [2.21, 6.63, 7.3], [0.0, 4.42, 7.21], [0.0, 4.43, 10.33], [2.21, 6.63, 10.36], [2.21, 6.63, 13.47], [0.0, 4.42, 13.47], [0.0, 4.42, 16.6], [2.21, 6.63, 16.6], [2.2, 6.62, 19.72], [4.42, 4.41, 19.79], [4.42, 4.37, 22.99], [2.17, 6.62, 22.81], [2.21, 11.05, 7.3], [0.0, 8.84, 7.21], [0.0, 8.85, 10.33], [2.21, 11.05, 10.36], [2.21, 11.05, 13.47], [0.0, 8.84, 13.47], [0.0, 8.84, 16.6], [2.21, 11.05, 16.6], [2.2, 11.05, 19.68], [4.4, 8.82, 19.69], [4.31, 8.9, 22.79], [2.18, 11.05, 22.72], [3.72, 6.34, 35.99], [1.52, 4.47, 35.68], [3.72, 2.9, 35.64], [1.51, 7.06, 34.3], [1.51, 4.6, 32.88], [3.72, 2.8, 32.72], [1.51, 0.98, 32.56], [3.72, 5.15, 31.15], [3.76, 2.59, 29.86], [3.73, 7.53, 29.65], [1.52, 5.74, 29.5], [1.6, 3.18, 28.19], [3.87, 7.33, 26.81], [1.64, 5.54, 26.68], [3.84, 3.85, 26.54], [1.66, 7.85, 25.16], [1.51, 12.97, 35.99], [3.73, 11.1, 35.68], [1.51, 9.53, 35.64], [3.72, 0.42, 34.3], [3.72, 11.23, 32.88], [1.51, 9.43, 32.72], [3.72, 7.61, 32.56], [1.51, 11.78, 31.15], [1.5, 9.32, 29.76], [1.52, 0.76, 29.53], [3.72, 12.28, 29.35], [3.67, 9.87, 28.0], [1.21, 0.6, 26.74], [3.52, 12.1, 26.2], [1.38, 10.34, 26.13], [3.38, 1.53, 25.33]], "relaxed_positions_A": [[2.21, 2.21, 7.3], [0.0, 0.0, 7.21], [0.0, 0.0, 10.33], [2.21, 2.21, 10.36], [2.21, 2.21, 13.47], [0.0, 0.0, 13.47], [0.0, 0.0, 16.6], [2.21, 2.21, 16.6], [2.21, 2.2, 19.74], [-0.01, 0.0, 19.7], [0.01, 13.14, 22.82], [2.22, 2.15, 22.89], [2.21, 6.63, 7.3], [0.0, 4.42, 7.21], [0.0, 4.43, 10.33], [2.21, 6.63, 10.36], [2.21, 6.63, 13.47], [0.0, 4.42, 13.47], [0.0, 4.42, 16.6], [2.21, 6.63, 16.6], [2.19, 6.61, 19.72], [4.41, 4.4, 19.8], [4.4, 4.38, 23.02], [2.16, 6.61, 22.83], [2.21, 11.05, 7.3], [0.0, 8.84, 7.21], [0.0, 8.85, 10.33], [2.21, 11.05, 10.36], [2.21, 11.05, 13.47], [0.0, 8.84, 13.47], [0.0, 8.84, 16.6], [2.21, 11.05, 16.6], [2.19, 11.04, 19.68], [4.4, 8.82, 19.69], [4.3, 8.88, 22.78], [2.17, 11.04, 22.71], [3.75, 6.33, 35.95], [1.55, 4.47, 35.65], [3.75, 2.89, 35.6], [1.54, 7.05, 34.27], [1.54, 4.59, 32.84], [3.75, 2.79, 32.68], [1.54, 0.97, 32.52], [3.75, 5.14, 31.12], [3.78, 2.6, 29.81], [3.75, 7.51, 29.58], [1.54, 5.71, 29.49], [1.62, 3.17, 28.16], [3.88, 7.32, 26.72], [1.65, 5.55, 26.66], [3.86, 3.86, 26.54], [1.68, 7.9, 25.16], [1.54, 12.96, 35.95], [3.76, 11.1, 35.65], [1.54, 9.52, 35.6], [3.75, 0.42, 34.27], [3.75, 11.22, 32.84], [1.54, 9.42, 32.68], [3.75, 7.61, 32.52], [1.54, 11.77, 31.12], [1.51, 9.33, 29.68], [1.53, 0.77, 29.54], [3.75, 12.27, 29.34], [3.69, 9.86, 27.96], [1.21, 0.62, 26.71], [3.5, 12.15, 26.3], [1.38, 10.42, 26.05], [3.38, 1.55, 25.29]], "largest_force_eV_per_A": 0.021}, "run_times": ["structure search with the learned potential PET-MAD and D3 (68 atoms): 83 s on 16 vCPUs (AMD EPYC).", "r²SCAN+rVV10 potentials and edges of a bulk crystal in our DFT code (2 atoms): 7 s on 16 vCPUs (Intel Xeon).", "HSE06 band edges of a bulk crystal in our DFT code (2 atoms): 6 s on 16 vCPUs (AMD EPYC).", "r²SCAN+rVV10 relaxation of a slab in our DFT code, 5 runs (32 to 68 atoms): 17 to 363 s each on 16 vCPUs (AMD EPYC, Intel Xeon).", "r²SCAN+rVV10 single point of a slab in our DFT code, 5 runs (32 to 68 atoms): 56 to 606 s each on 16 vCPUs (AMD EPYC, Intel Xeon)."]}